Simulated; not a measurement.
{"formula": "Ca2Ni5C3", "space_group": "P4/mbm", "property": "Bader charges", "method": {"name": "r²SCAN, with Bader's analysis of the density", "program": "our DFT code", "known_error": "In our tests on over 100 crystals, our DFT code's and VASP's mean charges of an element differed by 0.01 e in the median, and by about 0.3 e at most, in perchlorates, where our DFT code's match a calculation with all the electrons."}, "notes": ["Sites are numbered by element in the order of the structure's list, and are given only where an element's atoms differ by 0.05 e or more.", "A Bader charge is not an oxidation state: in a salt it's usually smaller, and in an alloy it also counts how the atoms share the space.", "Our own script averages the atoms' charges, and gives any maximum of the density on a bond between two like atoms of a non-metal or metalloid to those atoms.", "Electrons between the atoms, as in an electride, count as an atom's unless the density has a maximum there."], "structure": {"cell": {"a": 8.157, "c": 3.879}, "sites": [["Ca", "4g", 0.1545, 0.6545, 0], ["Ni", "2a", 0, 0, 0], ["Ni", "8j", 0.0786, 0.212, 0.5], ["C", "2b", 0, 0, 0.5], ["C", "4h", 0.4421, 0.9421, 0.5]], "relaxed_in": "r²SCAN", "starting_structure": "a guess, made by putting other elements into another crystal's structure, and relaxing or resizing it with learned potentials"}, "values": {"mean_charges_e": {"Ca": 1.4, "Ni": -0.02, "C": -0.91}, "charges_of_unlike_sites_e": {"C1": -1.14, "C2": -0.79}, "mean_basin_volumes_Å3": {"Ca": 12.5, "Ni": 14.5, "C": 10.5}}, "ground_state": {"method": "r²SCAN", "program": "our DFT code", "energy_above_hull_meV_per_atom": 7, "magnetic_order": "none"}, "run_times": {"this_property": ["Our DFT code, r²SCAN single point with Bader charges (20 atoms, 350 k-points): 38 s on 16 vCPUs (Intel Xeon)."]}}